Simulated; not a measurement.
{"series": "Diffusion of W along the Σ5 (001) twist boundary of metals", "what_changes": "the host", "about": "These values are gathered from the members' own records, and the series may have further members that aren't given here. A pair of members is compared in the methods that have both. The methods disagree on it if two put it in opposite orders, each by more than any stated margin, and it's otherwise too close to tell if one is within that margin. Signs are counted likewise. A percentage is null where the mean size is within the margin. Agreement between methods doesn't show that they're right.", "quantities": [{"quantity": "activation energy in the easiest direction, in eV", "methods_and_checks": ["r²SCAN forms and saddles in the DFT code, from a learned potential's search, with the other methods as single points on those structures, scaled to their own lattices. They're at 0 K, with one defect in a small periodic cell. Each activation energy counts from the lowest state in its own cell, so a boundary that binds the mover can have a higher one than the crystal and still carry more. H, B, C, N and O were made to travel only as interstitials. This sort missed its lab check, of activation energies in metals. Differences between guests in one metal were off by 0.41 eV, or 148% of their measured size. Differences between metals' self-diffusion were off by 0.50 eV, or 54% of their measured size. Most guests' measurements are of the triple product, which includes segregation, and were compared with the route's top over the guest in the perfect crystal. The median of three of our higher-energy boundaries stood for a polycrystal. Each was taken in its easiest direction, though a real polycrystal needs the harder ones too."], "members": [{"member": "Mo (bcc)", "r²SCAN": 2.6, "PBEsol": 2.64, "RPBE": 2.44}, {"member": "Rh (fcc)", "r²SCAN": 2.33, "PBEsol": 2.45, "RPBE": 2.15}, {"member": "Ir (fcc)", "r²SCAN": 3.06, "PBEsol": 3.24, "RPBE": 2.87}], "agreement": {"margin": 0.05, "all methods": {"on_each_member's_sign": {"agree": 3, "disagree": 0}, "on_each_pair's_order": {"agree": 3, "disagree": 0}}, "PBEsol against r²SCAN": {"on_each_member's_sign": {"agree": 3, "disagree": 0}, "on_each_pair's_order": {"agree": 3, "disagree": 0}, "mean_difference": 0.113, "mean_absolute_difference_as_percent_of_the_mean_size": 4.3, "mean_absolute_difference_in_changes_between_members_as_percent_of_their_mean_size": 19.2}, "RPBE against r²SCAN": {"on_each_member's_sign": {"agree": 3, "disagree": 0}, "on_each_pair's_order": {"agree": 3, "disagree": 0}, "mean_difference": -0.177, "mean_absolute_difference_as_percent_of_the_mean_size": 6.6, "mean_absolute_difference_in_changes_between_members_as_percent_of_their_mean_size": 4.1}}}, {"quantity": "segregation energy of the lowest state, in eV (negative where it's bound)", "methods_and_checks": ["r²SCAN forms and saddles in the DFT code, from a learned potential's search, with the other methods as single points on those structures, scaled to their own lattices. They're at 0 K, with one defect in a small periodic cell. Each activation energy counts from the lowest state in its own cell, so a boundary that binds the mover can have a higher one than the crystal and still carry more. H, B, C, N and O were made to travel only as interstitials. This sort missed its lab check, of activation energies in metals. Differences between guests in one metal were off by 0.41 eV, or 148% of their measured size. Differences between metals' self-diffusion were off by 0.50 eV, or 54% of their measured size. Most guests' measurements are of the triple product, which includes segregation, and were compared with the route's top over the guest in the perfect crystal. The median of three of our higher-energy boundaries stood for a polycrystal. Each was taken in its easiest direction, though a real polycrystal needs the harder ones too."], "members": [{"member": "Mo (bcc)", "r²SCAN": 0.03, "PBEsol": 0.03, "RPBE": 0.03}, {"member": "Rh (fcc)", "r²SCAN": -0.17, "PBEsol": -0.18, "RPBE": -0.15}, {"member": "Ir (fcc)", "r²SCAN": -0.2, "PBEsol": -0.21, "RPBE": -0.19}], "agreement": {"margin": 0.05, "all methods": {"on_each_member's_sign": {"agree": 2, "disagree": 0, "too_close_to_tell": 1}, "on_each_pair's_order": {"agree": 2, "disagree": 0, "too_close_to_tell": 1}}, "PBEsol against r²SCAN": {"on_each_member's_sign": {"agree": 2, "disagree": 0, "too_close_to_tell": 1}, "on_each_pair's_order": {"agree": 2, "disagree": 0, "too_close_to_tell": 1}, "mean_difference": -0.00667, "mean_absolute_difference_as_percent_of_the_mean_size": 5.0, "mean_absolute_difference_in_changes_between_members_as_percent_of_their_mean_size": 4.3}, "RPBE against r²SCAN": {"on_each_member's_sign": {"agree": 2, "disagree": 0, "too_close_to_tell": 1}, "on_each_pair's_order": {"agree": 2, "disagree": 0, "too_close_to_tell": 1}, "mean_difference": 0.01, "mean_absolute_difference_as_percent_of_the_mean_size": 7.5, "mean_absolute_difference_in_changes_between_members_as_percent_of_their_mean_size": 8.7}}}, {"quantity": "activation energy in the easiest direction less the perfect crystal's, in eV", "methods_and_checks": ["r²SCAN forms and saddles in the DFT code, from a learned potential's search, with the other methods as single points on those structures, scaled to their own lattices. They're at 0 K, with one defect in a small periodic cell. Each activation energy counts from the lowest state in its own cell, so a boundary that binds the mover can have a higher one than the crystal and still carry more. H, B, C, N and O were made to travel only as interstitials. This sort missed its lab check, of activation energies in metals. Differences between guests in one metal were off by 0.41 eV, or 148% of their measured size. Differences between metals' self-diffusion were off by 0.50 eV, or 54% of their measured size. Most guests' measurements are of the triple product, which includes segregation, and were compared with the route's top over the guest in the perfect crystal. The median of three of our higher-energy boundaries stood for a polycrystal. Each was taken in its easiest direction, though a real polycrystal needs the harder ones too."], "members": [{"member": "Mo (bcc)", "r²SCAN": -2.12, "PBEsol": -1.83, "RPBE": -1.77}, {"member": "Rh (fcc)", "r²SCAN": -1.84, "PBEsol": -1.99, "RPBE": -1.76}, {"member": "Ir (fcc)", "r²SCAN": -1.81, "PBEsol": -1.92, "RPBE": -1.71}], "agreement": {"margin": 0.05, "all methods": {"on_each_member's_sign": {"agree": 3, "disagree": 0}, "on_each_pair's_order": {"agree": 0, "disagree": 2, "too_close_to_tell": 1}}, "PBEsol against r²SCAN": {"on_each_member's_sign": {"agree": 3, "disagree": 0}, "on_each_pair's_order": {"agree": 0, "disagree": 2, "too_close_to_tell": 1}, "mean_difference": 0.01, "mean_absolute_difference_as_percent_of_the_mean_size": 9.5, "mean_absolute_difference_in_changes_between_members_as_percent_of_their_mean_size": 141.9}, "RPBE against r²SCAN": {"on_each_member's_sign": {"agree": 3, "disagree": 0}, "on_each_pair's_order": {"agree": 1, "disagree": 0, "too_close_to_tell": 2}, "mean_difference": 0.177, "mean_absolute_difference_as_percent_of_the_mean_size": 9.2, "mean_absolute_difference_in_changes_between_members_as_percent_of_their_mean_size": 87.1}}}, {"quantity": "activation energy of that mover's dilute flux in the easiest direction less the perfect crystal's, in eV (with the segregation energy counted)", "methods_and_checks": ["r²SCAN forms and saddles in the DFT code, from a learned potential's search, with the other methods as single points on those structures, scaled to their own lattices. They're at 0 K, with one defect in a small periodic cell. Each activation energy counts from the lowest state in its own cell, so a boundary that binds the mover can have a higher one than the crystal and still carry more. H, B, C, N and O were made to travel only as interstitials. This sort missed its lab check, of activation energies in metals. Differences between guests in one metal were off by 0.41 eV, or 148% of their measured size. Differences between metals' self-diffusion were off by 0.50 eV, or 54% of their measured size. Most guests' measurements are of the triple product, which includes segregation, and were compared with the route's top over the guest in the perfect crystal. The median of three of our higher-energy boundaries stood for a polycrystal. Each was taken in its easiest direction, though a real polycrystal needs the harder ones too."], "members": [{"member": "Mo (bcc)", "r²SCAN": -2.09, "PBEsol": -1.8, "RPBE": -1.74}, {"member": "Rh (fcc)", "r²SCAN": -2.0, "PBEsol": -2.17, "RPBE": -1.91}, {"member": "Ir (fcc)", "r²SCAN": -2.01, "PBEsol": -2.12, "RPBE": -1.9}], "agreement": {"margin": 0.05, "all methods": {"on_each_member's_sign": {"agree": 3, "disagree": 0}, "on_each_pair's_order": {"agree": 0, "disagree": 2, "too_close_to_tell": 1}}, "PBEsol against r²SCAN": {"on_each_member's_sign": {"agree": 3, "disagree": 0}, "on_each_pair's_order": {"agree": 0, "disagree": 2, "too_close_to_tell": 1}, "mean_difference": 0.00333, "mean_absolute_difference_as_percent_of_the_mean_size": 9.3, "mean_absolute_difference_in_changes_between_members_as_percent_of_their_mean_size": 511.1}, "RPBE against r²SCAN": {"on_each_member's_sign": {"agree": 3, "disagree": 0}, "on_each_pair's_order": {"agree": 0, "disagree": 2, "too_close_to_tell": 1}, "mean_difference": 0.183, "mean_absolute_difference_as_percent_of_the_mean_size": 9.0, "mean_absolute_difference_in_changes_between_members_as_percent_of_their_mean_size": 288.9}}}]}